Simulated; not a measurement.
{"formula": "LaPdSbO6", "space_group": "P-31c", "property": "elastic stiffness", "method": {"name": "r²SCAN, from the stresses under strains of about 1% with the atoms relaxed, at 0 K", "program": "dft", "known_error": "In our tests of r²SCAN on semiconductors and insulators without moments, the bulk modulus was typically 6% from the measured one (167 crystals), and the shear modulus 4%, mostly too high (57)."}, "notes": ["The constants are the independent ones, in Voigt's notation, with x along a and y in the plane of a and b.", "The first three moduli are a polycrystal's, as Hill's means of Reuss's and Voigt's bounds, and they give the sound speeds and the Debye temperature. The hydrostatic bulk modulus is a single crystal's, in the limit of zero pressure. The minimum conductivity is Cahill's estimate of what vibrations alone would carry in the same solid fully disordered, at high temperature, and isn't the crystal's.", "An elastically stable crystal can still have unstable vibrations.", "The values leave out spin–orbit coupling.", "The remaining notes are on the crystal's structure and ground state.", "In our tests on compounds of Rh, Ir, Pd, Pt or Au with oxygen or a halogen, the gap in r²SCAN was typically 30 to 50% narrower than HSE06's, which may itself be too wide."], "structure": {"cell": {"a": 5.232, "c": 10.473}, "sites": [["La", "2b", 0, 0, 0], ["Pd", "2c", "1/3", "2/3", 0.25], ["Sb", "2d", "2/3", "1/3", 0.25], ["O", "12i", 0.0012, 0.3673, 0.6446]], "relaxed_in": "r²SCAN", "starting_structure": "a guess, made by putting other elements into another crystal's structure, and relaxing or resizing it with learned potentials"}, "values": {"bulk_modulus_GPa": 147, "shear_modulus_GPa": 55.3, "young_modulus_GPa": 147, "poisson_ratio": 0.33, "elastically_stable": true, "elastic_constants_GPa": {"C11": 250, "C12": 131, "C13": 105, "C33": 175, "C44": 59.5, "C15": 19.2}, "density_g_per_cm3": 6.19, "hydrostatic_bulk_modulus_GPa": 143, "bulk_modulus_bounds_GPa": [143, 151], "shear_modulus_bounds_GPa": [52.5, 58.1], "universal_anisotropy_index": 0.58, "bulk_over_shear_modulus": 2.66, "young_moduli_along_x_y_z_GPa": [151, 151, 117], "linear_compressibilities_along_x_y_z_per_TPa": [1.57, 1.57, 3.84], "longitudinal_sound_speed_km_per_s": 5.97, "transverse_sound_speed_km_per_s": 2.99, "mean_sound_speed_km_per_s": 3.35, "debye_temperature_K": 416, "minimum_lattice_thermal_conductivity_W_per_m_K": 1.2}, "ground_state": {"method": "r²SCAN", "program": "dft", "energy_above_hull_meV_per_atom": 0, "magnetic_order": "none"}, "run_times": {"this_property": ["r²SCAN relaxation in a fixed cell for the elastic constants, 5 runs (18 atoms, 75 k-points): from 7 s (1 step) to 15 s (5 steps) on 16 vCPUs (AMD EPYC), summing to 65 s."]}}